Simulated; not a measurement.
{"series": "The cleavage of diamond-cubic crystals on (3 1 0)", "what_changes": "the crystal", "about": "These values are gathered from the members' own records, and the series may have further members that aren't given here. A pair of members is compared in the methods that have both. The methods disagree on it if two put it in opposite orders, each by more than any stated margin, and it's otherwise too close to tell if one is within that margin. Signs are counted likewise. A percentage is null where the mean size is within the margin. Agreement between methods doesn't show that they're right.", "quantities": [{"quantity": "the lowest relaxed work of separation, in J/m²", "methods_and_checks": ["The work of separation is the energy to part the crystal at a cut, per unit area, and so is the sum of the two new faces' energies. The rigid one moves the two sides apart with no atom relaxed, and the traction is its slope with the opening. r²SCAN relaxed a member in VASP 6.6.1 (a patched build), and any other functional is a single point on its structures, strained to its own lattice but for HSE06 and r²SCAN+rVV10. On the cases calculated so far, the main method missed its check against published measurements, most of them taken from abstracts or at second hand: Griffith's toughness was off by 31% (0.18 MPa√m) at the median of 37 measured planes of brittle crystals, and too low in 25, and the order was right in 92% of the pairs whose measurements differ by over 30%. The plane of lowest toughness was one that is seen to cleave most readily in 36 of 47 crystals."], "members": [{"member": "C", "note": "No wider cell was searched. From either of two starts, a single point for PBEsol's value kept under half the moments of the state that it repeats, so it may be another magnetic state's.", "r2SCAN": 11.98, "PBEsol": 11.82, "r2SCAN+rVV10": 12.73, "HSE06": 12.41}, {"member": "Si", "note": "From either of two starts, a single point for PBEsol's value kept under half the moments of the state that it repeats, so it may be another magnetic state's.", "r2SCAN": 3.3, "PBEsol": 3.0, "r2SCAN+rVV10": 3.56, "HSE06": 3.3}], "agreement": {"margin": 0.03, "all methods": {"on_each_member's_sign": {"agree": 2, "disagree": 0}, "on_each_pair's_order": {"agree": 1, "disagree": 0}}, "PBEsol against r2SCAN": {"on_each_member's_sign": {"agree": 2, "disagree": 0}, "on_each_pair's_order": {"agree": 1, "disagree": 0}, "mean_difference": -0.23, "mean_absolute_difference_as_percent_of_the_mean_size": 3.0, "mean_absolute_difference_in_changes_between_members_as_percent_of_their_mean_size": 1.6}, "r2SCAN+rVV10 against r2SCAN": {"on_each_member's_sign": {"agree": 2, "disagree": 0}, "on_each_pair's_order": {"agree": 1, "disagree": 0}, "mean_difference": 0.505, "mean_absolute_difference_as_percent_of_the_mean_size": 6.6, "mean_absolute_difference_in_changes_between_members_as_percent_of_their_mean_size": 5.6}, "HSE06 against r2SCAN": {"on_each_member's_sign": {"agree": 2, "disagree": 0}, "on_each_pair's_order": {"agree": 1, "disagree": 0}, "mean_difference": 0.215, "mean_absolute_difference_as_percent_of_the_mean_size": 2.8, "mean_absolute_difference_in_changes_between_members_as_percent_of_their_mean_size": 5.0}}}, {"quantity": "the rigid work of separation, in J/m²", "methods_and_checks": ["The work of separation is the energy to part the crystal at a cut, per unit area, and so is the sum of the two new faces' energies. The rigid one moves the two sides apart with no atom relaxed, and the traction is its slope with the opening. r²SCAN relaxed a member in VASP 6.6.1 (a patched build), and any other functional is a single point on its structures, strained to its own lattice but for HSE06 and r²SCAN+rVV10. On the cases calculated so far, the main method missed its check against published measurements, most of them taken from abstracts or at second hand: Griffith's toughness was off by 31% (0.18 MPa√m) at the median of 37 measured planes of brittle crystals, and too low in 25, and the order was right in 92% of the pairs whose measurements differ by over 30%. The plane of lowest toughness was one that is seen to cleave most readily in 36 of 47 crystals."], "members": [{"member": "C", "note": "No wider cell was searched. From either of two starts, a single point for PBEsol's value kept under half the moments of the state that it repeats, so it may be another magnetic state's.", "r2SCAN": 17.0, "PBEsol": 16.87, "r2SCAN+rVV10": 17.7}, {"member": "Si", "note": "From either of two starts, a single point for PBEsol's value kept under half the moments of the state that it repeats, so it may be another magnetic state's.", "r2SCAN": 4.7, "PBEsol": 4.49, "r2SCAN+rVV10": 4.97}, {"member": "Ge", "note": "From either of two starts, a single point for PBEsol's value kept under half the moments of the state that it repeats, so it may be another magnetic state's. r²SCAN gave no result in the wider cells, so a reconstruction may have been missed. Our computing time ended before its runs did. A form in a wider cell had already reached a work about 6% lower, on the coarser mesh. So the relaxed work isn't this plane's lowest, and no toughness is given.", "r2SCAN": 3.32, "PBEsol": 3.16, "r2SCAN+rVV10": 3.61}], "agreement": {"margin": 0.03, "all methods": {"on_each_member's_sign": {"agree": 3, "disagree": 0}, "on_each_pair's_order": {"agree": 3, "disagree": 0}}, "PBEsol against r2SCAN": {"on_each_member's_sign": {"agree": 3, "disagree": 0}, "on_each_pair's_order": {"agree": 3, "disagree": 0}, "mean_difference": -0.167, "mean_absolute_difference_as_percent_of_the_mean_size": 2.0, "mean_absolute_difference_in_changes_between_members_as_percent_of_their_mean_size": 0.6}, "r2SCAN+rVV10 against r2SCAN": {"on_each_member's_sign": {"agree": 3, "disagree": 0}, "on_each_pair's_order": {"agree": 3, "disagree": 0}, "mean_difference": 0.42, "mean_absolute_difference_as_percent_of_the_mean_size": 5.0, "mean_absolute_difference_in_changes_between_members_as_percent_of_their_mean_size": 3.1}}}, {"quantity": "the peak of the rigid traction, in GPa", "methods_and_checks": ["The work of separation is the energy to part the crystal at a cut, per unit area, and so is the sum of the two new faces' energies. The rigid one moves the two sides apart with no atom relaxed, and the traction is its slope with the opening. r²SCAN relaxed a member in VASP 6.6.1 (a patched build), and any other functional is a single point on its structures, strained to its own lattice but for HSE06 and r²SCAN+rVV10. On the cases calculated so far, the main method missed its check against published measurements, most of them taken from abstracts or at second hand: Griffith's toughness was off by 31% (0.18 MPa√m) at the median of 37 measured planes of brittle crystals, and too low in 25, and the order was right in 92% of the pairs whose measurements differ by over 30%. The plane of lowest toughness was one that is seen to cleave most readily in 36 of 47 crystals."], "members": [{"member": "C", "note": "No wider cell was searched. From either of two starts, a single point for PBEsol's value kept under half the moments of the state that it repeats, so it may be another magnetic state's.", "r2SCAN": 191.4, "PBEsol": 186.1, "r2SCAN+rVV10": 192.3}, {"member": "Si", "note": "From either of two starts, a single point for PBEsol's value kept under half the moments of the state that it repeats, so it may be another magnetic state's.", "r2SCAN": 33.2, "PBEsol": 30.7, "r2SCAN+rVV10": 33.5}, {"member": "Ge", "note": "From either of two starts, a single point for PBEsol's value kept under half the moments of the state that it repeats, so it may be another magnetic state's. r²SCAN gave no result in the wider cells, so a reconstruction may have been missed. Our computing time ended before its runs did. A form in a wider cell had already reached a work about 6% lower, on the coarser mesh. So the relaxed work isn't this plane's lowest, and no toughness is given.", "r2SCAN": 24.5, "PBEsol": 21.8, "r2SCAN+rVV10": 24.8}], "agreement": {"margin": 0.3, "all methods": {"on_each_member's_sign": {"agree": 3, "disagree": 0}, "on_each_pair's_order": {"agree": 3, "disagree": 0}}, "PBEsol against r2SCAN": {"on_each_member's_sign": {"agree": 3, "disagree": 0}, "on_each_pair's_order": {"agree": 3, "disagree": 0}, "mean_difference": -3.5, "mean_absolute_difference_as_percent_of_the_mean_size": 4.2, "mean_absolute_difference_in_changes_between_members_as_percent_of_their_mean_size": 1.7}, "r2SCAN+rVV10 against r2SCAN": {"on_each_member's_sign": {"agree": 3, "disagree": 0}, "on_each_pair's_order": {"agree": 3, "disagree": 0}, "mean_difference": 0.5, "mean_absolute_difference_as_percent_of_the_mean_size": 0.6, "mean_absolute_difference_in_changes_between_members_as_percent_of_their_mean_size": 0.4}}}, {"quantity": "Griffith's toughness at its least, in MPa√m", "methods_and_checks": ["The work of separation is the energy to part the crystal at a cut, per unit area, and so is the sum of the two new faces' energies. The rigid one moves the two sides apart with no atom relaxed, and the traction is its slope with the opening. r²SCAN relaxed a member in VASP 6.6.1 (a patched build), and any other functional is a single point on its structures, strained to its own lattice but for HSE06 and r²SCAN+rVV10. On the cases calculated so far, the main method missed its check against published measurements, most of them taken from abstracts or at second hand: Griffith's toughness was off by 31% (0.18 MPa√m) at the median of 37 measured planes of brittle crystals, and too low in 25, and the order was right in 92% of the pairs whose measurements differ by over 30%. The plane of lowest toughness was one that is seen to cleave most readily in 36 of 47 crystals."], "members": [{"member": "C", "note": "No wider cell was searched. From either of two starts, a single point for PBEsol's value kept under half the moments of the state that it repeats, so it may be another magnetic state's.", "r2SCAN": 3.72}, {"member": "Si", "note": "From either of two starts, a single point for PBEsol's value kept under half the moments of the state that it repeats, so it may be another magnetic state's.", "r2SCAN": 0.74}]}]}